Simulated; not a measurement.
{"formula": "K5CuPoO2", "space_group": "P4/mmm", "property": "lattice thermal conductivity", "of": {"temperature_K": 300}, "method": {"name": "the phonons' Boltzmann equation with three-phonon, four-phonon and isotope scattering, and wave-like tunnelling between branches, on forces from r²SCAN+rVV10", "program": "The DFT code, phono3py 4.13 and FourPhonon 1.3, with our own scripts for the force constants", "known_error": "In our test of r²SCAN near 300 K on 44 crystals that are bonded in three dimensions, it lay typically 13% above single crystals' measured values and 50% above polycrystals', and one in ten was off by a factor of 2."}, "notes": ["The crystal is taken as perfectly ordered, and any mixing of its elements on one kind of site, as in a solid solution, would usually lower the conductivity, and greatly if their masses differ widely.", "The conductivity is a mean over directions, for the perfect lattice as it is at 0 K, whether or not that survives to this temperature.", "The force constants were fitted to the forces in 86 randomly displaced supercells, with Born charges found by perturbation theory with r²SCAN.", "The strongest bonds set the cubic forces' share, which says little of a loosely held atom.", "The carriers' medians are weighted by the heat that each mode carries, and that of the free path needn't be the product of the other two. These medians follow whichever modes still carry the heat, so more scattering can raise them.", "Branches are counted from the lowest at each wavevector.", "The phonons' mesh has 1,183 wavevectors, and a listed mode's share of the heat is that of all its equivalent wavevectors together. The modes nearest Γ also stand for the longer waves that the mesh misses, so their shares, and those of the lowest frequencies, depend on the mesh. The four-phonon rates are sampled at random, so the lifetime and share of a mode that is scattered mostly that way can be far off.", "Tunnelling between branches is in the conductivity, and is left out of the shares of the heat and of the medians.", "An element's sites are numbered in the order in which the structure lists them.", "Po is taken as one isotope, and the defects that radioactive decay leaves in a real crystal, which lower its conductivity, are left out.", "Wavevectors q are in the reciprocal axes of the conventional cell.", "The vibrations are calculated without spin–orbit coupling, which can shift them with such heavy atoms.", "The remaining notes are on the crystal's structure and ground state.", "Nearly all the compounds of Po from which the hull is built are copies of like elements' compounds, so a missing competing phase is likelier than usual.", "r²SCAN+rVV10 puts Cu's and Ag's filled d levels too high, so such a compound's gap is typically 0.6 to 1.1 eV too narrow, and can close."], "structure": {"cell": {"a": 5.38, "c": 8.927}, "sites": [["K", "1a", 0, 0, 0], ["K", "4i", 0, 0.5, 0.2714], ["Cu", "1b", 0, 0, 0.5], ["Po", "1c", 0.5, 0.5, 0], ["O", "2g", 0, 0, 0.3004]], "relaxed_in": "r²SCAN+rVV10", "starting_structure": "a guess, made by putting other elements into another crystal's structure, with its cell estimated from like compounds, by learned potentials and a fit to DFT's volumes"}, "values": {"conductivity_W_per_m_K": 1.7, "conductivity_by_axis_W_per_m_K": {"a": 1.8, "b": 1.8, "c": 1.5}, "isotopically_pure_conductivity_W_per_m_K": 1.7, "conductivity_in_100_nm_grains_W_per_m_K": 1.3, "conductivity_by_axis_within_one_100_nm_grain_W_per_m_K": {"a": 1.3, "b": 1.3, "c": 1.1}, "frequency_below_which_heat_is_carried_in_100_nm_grains_cm-1": {"50%": 64, "90%": 126}, "percent_of_heat_by_the_lowest_three_branches_in_100_nm_grains": 48, "lattice_thermal_diffusivity_mm2_per_s": 1.3, "isochoric_heat_capacity_MJ_per_m3_K": 1.34, "heat_carriers": {"median_free_path_nm": 12, "median_speed_km_per_s": 1.6, "median_lifetime_ps": 8.3, "percent_of_heat_capacity_that_carries_half_the_heat": 1.8}, "frequency_below_which_heat_is_carried_cm-1": {"50%": 36, "90%": 118}, "percent_of_heat_by_frequency_cm-1": {"0 to 20": 28, "20 to 40": 27, "40 to 60": 6, "60 to 80": 10, "80 to 100": 10, "100 to 120": 10, "120 to 140": 4, "over 140": 5}, "percent_of_heat_by_branch": {"1": 28, "2": 17, "3": 16, "4": 5, "5": 4, "6": 1, "7 to 27": 29}, "modes_that_carry_the_most_heat": [{"branch": 1, "at": "q = (1/13, 0, 0)", "equivalent_wavevectors": 4, "frequency_cm-1": 8, "speed_km_per_s": 1.6, "lifetime_ps": 330, "percent_of_heat": 5.3}, {"branch": 3, "at": "q = (1/13, 0, 0)", "equivalent_wavevectors": 4, "frequency_cm-1": 18, "speed_km_per_s": 3.6, "lifetime_ps": 35, "percent_of_heat": 2.8}, {"branch": 1, "at": "q = (0, 0, 1/7)", "equivalent_wavevectors": 2, "frequency_cm-1": 9, "speed_km_per_s": 1.6, "lifetime_ps": 300, "percent_of_heat": 2.6}, {"branch": 2, "at": "q = (0, 0, 1/7)", "equivalent_wavevectors": 2, "frequency_cm-1": 9, "speed_km_per_s": 1.6, "lifetime_ps": 300, "percent_of_heat": 2.6}, {"branch": 1, "at": "q = (1/13, 0, 1/7)", "equivalent_wavevectors": 8, "frequency_cm-1": 13, "speed_km_per_s": 1.7, "lifetime_ps": 78, "percent_of_heat": 2.6}, {"branch": 1, "at": "q = (1/13, 1/13, 0)", "equivalent_wavevectors": 4, "frequency_cm-1": 11, "speed_km_per_s": 1.6, "lifetime_ps": 170, "percent_of_heat": 2.5}, {"branch": 3, "at": "q = (1/13, 0, 1/7)", "equivalent_wavevectors": 8, "frequency_cm-1": 24, "speed_km_per_s": 3.0, "lifetime_ps": 24, "percent_of_heat": 2.5}, {"branch": 2, "at": "q = (1/13, 0, 0)", "equivalent_wavevectors": 4, "frequency_cm-1": 9, "speed_km_per_s": 1.9, "lifetime_ps": 96, "percent_of_heat": 2.0}], "heat_capacity_weighted_anharmonic_linewidth_percent_of_frequency": 3.1, "cubic_forces_at_classical_thermal_displacements_percent_of_harmonic": 26, "four_phonon_percent_of_heat_carrying_phonons_scattering": 15, "tunnelling_percent_of_conductivity": 9}, "ground_state": {"method": "r²SCAN+rVV10", "program": "dft", "energy_above_hull_meV_per_atom": 0, "magnetic_order": "none"}, "notes_on_the_results": {"notes": ["The conductivity would be 22% higher without four-phonon scattering, and unchanged in the relaxation-time approximation.", "Our own correction for the longest sound waves, which phono3py's mesh samples poorly, gives 11% of the conductivity.", "The grains' walls are taken to scatter every phonon. The conductivity in grains includes 0.15 W/(m K) of tunnelling, which was calculated again with the walls' scattering added to the modes' widths. The values by axis within one grain include tunnelling.", "Tunnelling isn't calculated again for the mean values without four-phonon scattering and with one isotope of each element, but is held at 0.15 W/(m K).", "By the fitted force constants, the lowest optical mode at Γ is 65 cm⁻¹, moving the atoms mostly perpendicular to c, with 51% of its kinetic energy on Po, 22% on Cu and 20% on K (15% on K2); and the lowest mode of the waves that double the cell, at Z, is 21 cm⁻¹, moving the atoms mostly perpendicular to c, with 58% of its kinetic energy on Po and 37% on K (30% on K2). Under 40 cm⁻¹ the fit can be off by tens of cm⁻¹, and can hide a weak instability. A mode can be low because its atoms are heavy, so these shares needn't show which atom is held most loosely.", "A separate calculation of its harmonic spectrum, by frozen waves, found no imaginary mode at its own wavevectors."]}, "run_times": {"this_property": ["Drawing of randomly displaced supercells: 2 s on 4 vCPUs (AMD EPYC).", "r²SCAN+rVV10 single point, 88 runs: from 37 s (27 atoms, 12 k-points) to 3.7 min (45 atoms, 12 k-points) on 16 vCPUs, summing to 2.4 h.", "r²SCAN+rVV10 single point, 2 runs (27 atoms, 6 k-points): 2.5 to 3.5 min each on 4 vCPUs (Intel Xeon).", "r²SCAN DFPT permittivity and Born charges with their ground state (9 atoms, 96 k-points, 384-point k-mesh for the field's response in a reduced basis, 864-point k-mesh for the sum of the electric susceptibility): 2.8 min on 16 vCPUs (Intel Xeon).", "phono3py and FourPhonon, phonon Boltzmann transport with three-phonon scattering and randomly sampled four-phonon processes, after a fit of force constants to given forces (9 atoms, 1,183 three-phonon q-points): 2.5 min on 16 vCPUs (AMD EPYC).", "Together these used 41 vCPU-hours."]}}